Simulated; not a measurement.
{"formula": "KNaPo5", "space_group": "Cm", "property": "Bader charges", "method": {"name": "r²SCAN+rVV10, with Bader's analysis of the density", "program": "our DFT code", "known_error": "In our tests on over 100 crystals, our DFT code's and VASP's mean charges of an element differed by 0.01 e in the median, and by about 0.3 e at most, in perchlorates, where our DFT code's match a calculation with all the electrons."}, "notes": ["Sites are numbered by element in the order of the structure's list, and are given only where an element's atoms differ by 0.05 e or more.", "A Bader charge is not an oxidation state: in a salt it's usually smaller, and in an alloy it also counts how the atoms share the space.", "Our own script averages the atoms' charges, and gives any maximum of the density on a bond between two like atoms of a non-metal or metalloid to those atoms.", "Electrons between the atoms, as in an electride, count as an atom's unless the density has a maximum there.", "The values leave out spin–orbit coupling.", "The remaining notes are on the crystal's structure and ground state.", "Nearly all the compounds of Po from which the hull is built are copies of like elements' compounds, so a missing competing phase is likelier than usual."], "caution": "The crystal's structure or ground state is in some doubt; see the notes after the results.", "structure": {"cell": {"a": 10.906, "b": 8.917, "c": 6.093, "beta": 115.5}, "sites": [["K", "2a", 0, 0, 0], ["Na", "2a", 0.4115, 0, 0.7398], ["Po", "2a", 0.7087, 0, 0.3641], ["Po", "4b", 0.1056, 0.2424, 0.6034], ["Po", "4b", 0.3041, 0.2276, 0.1413]], "relaxed_in": "r²SCAN+rVV10", "starting_structure": "a guess, made by putting other elements into another crystal's structure, with its cell estimated from like compounds, by learned potentials and a fit to DFT's volumes"}, "values": {"mean_charges_e": {"K": 0.79, "Na": 0.87, "Po": -0.33}, "charges_of_unlike_sites_e": {"Po1": 0.02, "Po2": -0.43, "Po3": -0.41}, "mean_basin_volumes_Å3": {"K": 22.6, "Na": 12.4, "Po": 46.5}}, "ground_state": {"method": "r²SCAN+rVV10", "program": "our DFT code", "energy_above_hull_meV_per_atom": 64, "magnetic_order": "none"}, "notes_on_the_results": {"notes": ["The remaining notes are on the crystal's structure and ground state.", "The crystal's relaxation moved far from the starting structure.", "Spin–orbit coupling takes the ground state's density of states at the Fermi level from 0.11 to 0.15 per eV per atom."]}, "run_times": {"this_property": ["Our DFT code, r²SCAN+rVV10 single point with Bader charges (7 atoms, 336 k-points): 30 s on 16 vCPUs (Intel Xeon)."]}}